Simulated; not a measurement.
{"series": "Interstitials at the 1/2⟨111⟩ edge dislocation in W", "what_changes": "the defect", "about": "These values are gathered from the members' own records, and the series may have further members that aren't given here. A pair of members is compared in the methods that have both. The methods disagree on it if two put it in opposite orders, each by more than any stated margin, and it's otherwise too close to tell if one is within that margin. Signs are counted likewise. A percentage is null where the mean size is within the margin. Agreement between methods doesn't show that they're right.", "quantities": [{"quantity": "the binding energy at the best place found, in eV (positive for attraction)", "methods_and_checks": ["Plane-wave PAW DFT, on periodic arrays of dislocations 1 to 4 nm apart. PBEsol relaxed the structures, or RPBE those of Fe, Co and Ni, and the other methods are single points. This kind of calculation narrowly missed its check against measurements. r²SCAN gave 9 of 13 bindings within a factor of 1.5 (median error 18%), while H in Al, N in Fe, O in Ta and Ag in Al were 36 to 70% too weak. Differences between like cases had 13 of 16 signs right, but a median error of 53%, where 50% was allowed. That covers only the hosts Al, Fe, Ni, Cu, Ag, Ta and W."], "members": [{"member": "H", "PBEsol": 0.89, "r²SCAN": 0.88, "RPBE": 0.83}, {"member": "He", "PBEsol": 3.02, "r²SCAN": 3.16, "RPBE": 3.14}, {"member": "B", "PBEsol": 2.81, "r²SCAN": 2.97, "RPBE": 2.64}, {"member": "C", "PBEsol": 2.06, "r²SCAN": 2.18, "RPBE": 1.95}, {"member": "N", "PBEsol": 2.15, "r²SCAN": 2.23, "RPBE": 2.1}, {"member": "O", "PBEsol": 2.8, "r²SCAN": 2.96, "RPBE": 2.74}, {"member": "F", "PBEsol": 3.74, "r²SCAN": 3.92, "RPBE": 3.77}, {"member": "S", "PBEsol": 6.16, "r²SCAN": 6.38, "RPBE": 5.94}, {"member": "Cl", "PBEsol": 6.13, "r²SCAN": 6.46, "RPBE": 5.96}, {"member": "W", "note": "Its record lists doubts.", "PBEsol": 9.11, "r²SCAN": 9.47, "RPBE": 8.85}], "agreement": {"margin": 0.03, "all methods": {"on_each_member's_sign": {"agree": 10, "disagree": 0}, "on_each_pair's_order": {"agree": 43, "disagree": 0, "too_close_to_tell": 2}}, "r²SCAN against PBEsol": {"on_each_member's_sign": {"agree": 10, "disagree": 0}, "on_each_pair's_order": {"agree": 43, "disagree": 0, "too_close_to_tell": 2}, "mean_difference": 0.174, "mean_absolute_difference_as_percent_of_the_mean_size": 4.5, "mean_absolute_difference_in_changes_between_members_as_percent_of_their_mean_size": 4.5}, "RPBE against PBEsol": {"on_each_member's_sign": {"agree": 10, "disagree": 0}, "on_each_pair's_order": {"agree": 43, "disagree": 0, "too_close_to_tell": 2}, "mean_difference": -0.095, "mean_absolute_difference_as_percent_of_the_mean_size": 3.2, "mean_absolute_difference_in_changes_between_members_as_percent_of_their_mean_size": 4.9}}}]}